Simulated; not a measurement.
{"series": "Ordered monolayers: R = octadecyl; bare Al(111); 4.84 molecules per nm²", "what_changes": "the head", "about": "These values are gathered from the members' own records, and the series may have further members that aren't given here. A pair of members is compared in the methods that have both. The methods disagree on it if two put it in opposite orders, each by more than any stated margin, and it's otherwise too close to tell if one is within that margin. Signs are counted likewise. A percentage is null where the mean size is within the margin. Agreement between methods doesn't show that they're right.", "quantities": [{"quantity": "the energy of the equation, per molecule, in eV", "methods_and_checks": ["Plane-wave PAW DFT in VASP 6.6.1, at 0 K with no vibrations. rev-vdW-DF2 relaxed the structures, and r²SCAN+rVV10, optB88-vdW and BEEF-vdW are single points on those. This slab is thin: in single points with six more planes, three layers bound 0.05 to 0.14 eV (3 to 4%) more weakly, and their changes of work function were up to 0.1 eV (8%) more negative. These calculations missed our marks against measured monolayers, as their changes of work function are off by 69 to 87%, mostly too negative, and their energies are unchecked. A second, harder search of 55 random layers found a packing over 0.1 eV lower for 3 of them, by up to 0.3 eV (16%). It moved their changes of work function, which depend strongly on the packing, by about 0.14 eV (12%) on average, and by up to 1.6 eV."], "members": [{"member": "R–COOH → RCOO* + ½ H₂", "rev-vdW-DF2": -3.16, "r²SCAN+rVV10": -3.21, "optB88-vdW": -3.94, "BEEF-vdW": -2.61}, {"member": "R–C≡CH → RCC* + ½ H₂", "rev-vdW-DF2": -1.92, "r²SCAN+rVV10": -1.91, "optB88-vdW": -2.6, "BEEF-vdW": -1.34}, {"member": "R–NH₂ → RNH₂*", "rev-vdW-DF2": -2.03, "r²SCAN+rVV10": -2.03, "optB88-vdW": -2.65, "BEEF-vdW": -1.4}, {"member": "R–OH → RO* + ½ H₂", "rev-vdW-DF2": -2.54, "r²SCAN+rVV10": -2.39, "optB88-vdW": -3.31, "BEEF-vdW": -1.9}, {"member": "R–PO(OH)₂ → RPO₃* + H₂", "note": "The molecules have pulled 1 Al a cell out of the face, so they may go on to etch it.", "rev-vdW-DF2": -5.25, "r²SCAN+rVV10": -5.41, "optB88-vdW": -6.33, "BEEF-vdW": -4.73}, {"member": "R–PO(OH)₂ → RPO₃H* + ½ H₂", "rev-vdW-DF2": -3.85, "r²SCAN+rVV10": -3.93, "optB88-vdW": -4.66, "BEEF-vdW": -3.08}, {"member": "R–SH → RS* + ½ H₂", "rev-vdW-DF2": -2.58, "r²SCAN+rVV10": -2.53, "optB88-vdW": -3.25, "BEEF-vdW": -1.94}, {"member": "R–SO₃H → RSO₃* + ½ H₂", "rev-vdW-DF2": -3.42, "r²SCAN+rVV10": -3.5, "optB88-vdW": -4.23, "BEEF-vdW": -2.75}], "agreement": {"margin": 0.1, "all methods": {"on_each_member's_sign": {"agree": 8, "disagree": 0}, "on_each_pair's_order": {"agree": 26, "disagree": 0, "too_close_to_tell": 2}}, "r²SCAN+rVV10 against rev-vdW-DF2": {"on_each_member's_sign": {"agree": 8, "disagree": 0}, "on_each_pair's_order": {"agree": 27, "disagree": 0, "too_close_to_tell": 1}, "mean_difference": -0.02, "mean_absolute_difference_as_percent_of_the_mean_size": 2.3, "mean_absolute_difference_in_changes_between_members_as_percent_of_their_mean_size": 8.8}, "optB88-vdW against rev-vdW-DF2": {"on_each_member's_sign": {"agree": 8, "disagree": 0}, "on_each_pair's_order": {"agree": 26, "disagree": 0, "too_close_to_tell": 2}, "mean_difference": -0.778, "mean_absolute_difference_as_percent_of_the_mean_size": 25.1, "mean_absolute_difference_in_changes_between_members_as_percent_of_their_mean_size": 12.1}, "BEEF-vdW against rev-vdW-DF2": {"on_each_member's_sign": {"agree": 8, "disagree": 0}, "on_each_pair's_order": {"agree": 26, "disagree": 0, "too_close_to_tell": 2}, "mean_difference": 0.625, "mean_absolute_difference_as_percent_of_the_mean_size": 20.2, "mean_absolute_difference_in_changes_between_members_as_percent_of_their_mean_size": 7.1}}}, {"quantity": "the change of work function, in eV"}]}